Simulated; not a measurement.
{"material": "P4₁2₁2 SiO₂(001) on I-42m Zr₃GeO₈(001)", "family": "junctions of semiconductors and insulators", "design": {"substrate": "Zr3GeO8", "film": "SiO2 P4_12_12", "fit": 1}, "method": "One abrupt interface between two stoichiometric slabs in vacuum, at 0 K, with the film strained to the substrate. Indices are on the axes of each space group's standard setting. Each crystal was relaxed beforehand in r²SCAN+rVV10 in VASP. The learned potential PET-MAD ranked its faces and endings, and with D3 chose the arrangement, and but for magnetic metals and some other magnets set the film's thinning and inner displacements and each slab's far face, which DFT holds as they are. r²SCAN+rVV10 in our DFT code (PAW, 480 eV, dipole correction) relaxed up to 6 Å on each side of the interface, and the same atoms of each slab alone, for up to three pairs of endings. The values are those of the pair with the highest work of separation less the cost of its two cuts, which is the potential's less what the bare slabs gain in DFT. Band edges are those of the unstrained bulk crystals in HSE06, plus any spin–orbit shift from r²SCAN in VASP, lined up by the atoms' potentials in each slab's middle, and followed to the interface along any field there.", "check_against_measurements": {"summary": "The valence offsets were compared with published measurements on 103 pairs, whatever face was measured, and the conduction offsets on 40, many of them derived from measured gaps. They were 0.91 and 0.93 eV off (root mean square). Half of the valence offsets were within 0.38 eV, but 19 missed by over 1 eV, and the worst by 3.9 eV. Sorted afterwards, those with a face that is said to be made neutral by a partly filled plane, or with a warning of a field, did no better than predicting no change, and those with a gap of over 6 eV were about 1.2 eV off. The work and the dipole are unchecked. About a fifth of the library was added after this comparison: most of its magnets, ordered alloys and semimetals, every crystal of over 24 atoms, and those with Pr, Nd or a noble gas.", "properties": {"valence offset": {"bar": "missed, with a mean error in a change of 0.92 eV, against a bar of 0.35 and 1.76 for predicting no change", "least_change_taken_as_resolved": "0.95 eV"}, "conduction offset": {"bar": "missed, with a mean error in a change of 0.70 eV, against a bar of 0.35 and 1.42 for predicting no change", "least_change_taken_as_resolved": "0.95 eV"}}}, "known_limit": "Our DFT code often warns that a k-mesh, which is shifted off Γ, lacks the crystal's symmetry. For 107 bulk crystals with that warning, the HSE06 gaps were within 0.1 eV of VASP's. Its effect on the slabs is untested.", "warnings": ["Nothing tests how far the two crystals would react in time, or whether this interface could be grown. Other faces, endings or oxygen contents can give very different values."], "substrate": {"formula": "Zr3GeO8", "space_group": "I-42m", "lattice_lengths_A": [5.009, 5.009, 10.454], "face": "(001)", "cells_in_the_ending": 1, "outer_planes_before_relaxing": "O₂, Zr₂ at 1.0 Å, O₂ at 1.9 Å, O₂ at 2.6 Å", "on_the_relaxed_bare_face": "each element's outermost atom lies at a depth of 0.0 Å for O, 0.9 Å for Zr and 3.6 Å for Ge", "hse06_gap_eV": 5.72, "r2scan_rvv10_gap_without_spin_orbit_coupling_eV": 4.58, "spin_orbit_coupling_included": true, "bare_ionisation_energy_eV": 8.82, "bare_electron_affinity_eV": 3.11}, "film": {"formula": "SiO2", "space_group": "P4_12_12", "lattice_lengths_A": [4.954, 4.954, 6.855], "face": "(001)", "cells_in_the_ending": 1, "outer_planes_before_relaxing": "O, Si at 0.4 Å, O at 0.9 Å, O at 1.7 Å", "on_the_relaxed_bare_face": "each element's outermost atom lies at a depth of 0.0 Å for O and 0.7 Å for Si", "note": "The lattice lengths are the unstrained crystal's, and the bare levels the strained film's.", "hse06_gap_eV": 7.56, "r2scan_rvv10_gap_without_spin_orbit_coupling_eV": 6.27, "spin_orbit_coupling_included": false, "bare_ionisation_energy_eV": 10.74, "bare_electron_affinity_eV": 3.19}, "fit": "1 cell of SiO₂(001) on 1 of Zr₃GeO₈(001), with [010] along [100], in 25.1 Å² and 81 atoms; the film is strained by +1.1% and +1.1% in the plane and −0.8% along its normal", "values": {"valence_offset_eV": -0.86, "conduction_offset_eV": 0.98, "work_of_separation_J_per_m2": 2.83, "shortest_distance_across_A": 1.65, "interface_dipole_eV": 1.06, "alignment": "straddling (type I), with the lower conduction edge in Zr₃GeO₈ and the higher valence edge in Zr₃GeO₈"}, "standard_errors": {"work_of_separation_J_per_m2": 0.03, "valence_offset_eV": 0.3, "conduction_offset_eV": 0.3, "interface_dipole_eV": 0.55, "shortest_distance_across_A": 0.01}, "definitions": {"valence_offset_eV": "The film's valence edge less the substrate's.", "conduction_offset_eV": "The film's conduction edge less the substrate's.", "work_of_separation_J_per_m2": "The energy to part the interface into two relaxed slabs, with the film still strained.", "shortest_distance_across_A": "The shortest distance between an atom of the substrate and one of the film.", "interface_dipole_eV": "How far joining raises the film's levels against the substrate's, from where a common vacuum level puts them.", "standard_errors": "Rough allowances for tied endings, a field in a slab, charge in r²SCAN's bands or a semimetal's gap on the k-mesh. They aren't statistical, and leave out the method's own error."}, "search": ["the learned potential PET-MAD, with D3's dispersion, relaxed 64 placings of 4 pairs of endings, and has a work of separation of 2.81 J/m² for this one", "Zr₃GeO₈ ends, before relaxing and in one cell of its face, in O₂, Zr₂ at 1.0 Å, O₂ at 1.9 Å, O₂ at 2.6 Å", "SiO₂ ends, before relaxing and in one cell of its face, in O, Si at 0.4 Å, O at 0.9 Å, O at 1.7 Å", "SiO₂ is chiral, and the search may have laid it in either hand"], "other_endings": ["in the same DFT with SiO₂ ending in O, Si at 1.3 Å, O at 1.7 Å, O at 2.5 Å, which ranks 0.00 J/m² behind: valence offset −0.81 eV, conduction offset +1.03 eV, dipole +1.45 eV and work of separation 2.89 J/m², with a bare ionisation energy of 11.09 eV for SiO₂ and Si–O nearest across (its joined cell's furthest atom, of O, moved 1.17 Å; less sure, for a rearranged bare slab)", "in the same DFT with Zr₃GeO₈ ending in O₂, ZrGe at 0.9 Å, O₂ at 1.9 Å, O₂ at 2.6 Å and SiO₂ ending in O, Si at 1.3 Å, O at 1.7 Å, O at 2.5 Å, which ranks 0.03 J/m² behind: valence offset −0.26 eV, conduction offset +1.58 eV, dipole +2.16 eV and work of separation 2.86 J/m², with a bare ionisation energy of 8.66 eV for Zr₃GeO₈, a bare ionisation energy of 11.09 eV for SiO₂ and Si–O nearest across (its joined cell's furthest atom, of O, moved 1.47 Å; less sure, for a rearranged joined cell and a rearranged bare slab)", "another pair of endings ties with the first, in this ranking or in the potential's alone, so its values could have come first"], "bonding": "shortest distance across 1.65 Å (Si–O, the film's atom first); contacts within 1.17 times their covalent radii and 0.7 Å of both atoms' shortest: Si–O 4.0 per nm² at 1.65 Å, O–Zr 8.0 per nm² at 2.17–2.49 Å", "structure": {"cell_A": [[5.009, 0.0, 0.0], [0.0, 5.009, 0.0], [0.0, 0.0, 53.76]], "symbols": "O O Zr Ge O O O O Zr Zr O O O O Zr Ge O O O O Zr Zr O O O O Zr Ge O O O O Zr Zr O O O O Zr Ge O O O O Zr Zr O O O Si O O Si O O Si O O Si O O Si O O Si O O Si O O Si O O Si O O Si O O Si O", "substrate_atoms": 48, "positions_from_the_learned_potential_A": [[3.66, 3.67, 7.44], [1.33, 1.34, 7.44], [5.0, 0.0, 8.38], [2.5, 2.51, 8.15], [3.58, 1.42, 9.11], [1.42, 3.58, 9.11], [0.96, 0.97, 10.05], [4.04, 4.04, 10.05], [5.01, 2.51, 10.94], [2.5, 0.0, 10.94], [3.48, 1.53, 11.87], [1.53, 3.48, 11.86], [1.07, 1.07, 12.63], [3.94, 3.94, 12.63], [2.5, 2.5, 13.57], [0.0, 0.0, 13.57], [1.07, 3.94, 14.5], [3.94, 1.07, 14.5], [3.49, 3.49, 15.23], [1.52, 1.52, 15.23], [2.5, 0.0, 16.18], [0.0, 2.5, 16.18], [0.99, 4.02, 17.13], [4.02, 0.99, 17.13], [3.57, 3.57, 17.86], [1.44, 1.44, 17.86], [0.0, 0.0, 18.79], [2.5, 2.5, 18.79], [3.57, 1.44, 19.73], [1.44, 3.57, 19.73], [0.99, 0.99, 20.45], [4.02, 4.02, 20.45], [0.0, 2.5, 21.41], [2.5, 0.0, 21.41], [3.48, 1.53, 22.34], [1.52, 3.49, 22.37], [1.08, 1.07, 23.12], [3.95, 3.93, 23.05], [2.5, 2.49, 24.03], [0.01, 4.97, 24.01], [1.08, 3.95, 24.98], [3.94, 1.06, 24.89], [3.56, 3.52, 25.58], [1.61, 1.56, 25.86], [2.75, 0.05, 26.59], [4.99, 2.6, 26.67], [1.37, 3.81, 27.72], [4.22, 0.99, 27.46], [4.62, 3.09, 46.32], [4.28, 1.82, 45.57], [2.82, 1.18, 45.39], [0.28, 0.96, 44.66], [1.81, 0.78, 44.18], [2.01, 4.26, 43.72], [2.11, 1.76, 42.93], [2.32, 3.3, 42.47], [3.86, 3.49, 42.02], [1.35, 3.61, 41.22], [4.82, 3.83, 40.77], [4.62, 0.35, 40.31], [4.5, 2.86, 39.52], [4.29, 1.32, 39.07], [2.75, 1.11, 38.61], [0.25, 1.0, 37.82], [1.78, 0.78, 37.37], [1.99, 4.26, 36.91], [2.11, 1.75, 36.12], [2.32, 3.29, 35.66], [3.86, 3.5, 35.21], [1.35, 3.61, 34.42], [4.82, 3.83, 33.97], [4.58, 0.35, 33.52], [4.53, 2.85, 32.71], [4.3, 1.32, 32.26], [2.77, 1.19, 31.77], [0.26, 0.93, 31.04], [1.79, 0.75, 30.56], [2.1, 4.21, 30.21], [2.02, 1.71, 29.26], [2.37, 3.27, 28.91], [3.78, 3.53, 28.22]], "relaxed_positions_A": [[3.66, 3.67, 7.44], [1.33, 1.34, 7.44], [5.0, 0.0, 8.38], [2.5, 2.51, 8.15], [3.58, 1.42, 9.11], [1.42, 3.58, 9.11], [0.96, 0.97, 10.05], [4.04, 4.04, 10.05], [5.01, 2.51, 10.94], [2.5, 0.0, 10.94], [3.48, 1.53, 11.87], [1.53, 3.48, 11.86], [1.07, 1.07, 12.63], [3.94, 3.94, 12.63], [2.5, 2.5, 13.57], [0.0, 0.0, 13.57], [1.07, 3.94, 14.5], [3.94, 1.07, 14.5], [3.49, 3.49, 15.23], [1.52, 1.52, 15.23], [2.5, 0.0, 16.18], [0.0, 2.5, 16.18], [0.99, 4.02, 17.13], [4.02, 0.99, 17.13], [3.57, 3.57, 17.86], [1.44, 1.44, 17.86], [0.0, 0.0, 18.79], [2.5, 2.5, 18.79], [3.57, 1.44, 19.73], [1.44, 3.57, 19.73], [0.99, 0.99, 20.45], [4.02, 4.02, 20.45], [0.0, 2.5, 21.41], [2.5, 0.0, 21.41], [3.48, 1.53, 22.34], [1.51, 3.5, 22.37], [1.08, 1.07, 23.12], [3.95, 3.93, 23.05], [2.5, 2.5, 24.03], [0.01, 4.97, 24.01], [1.09, 3.96, 24.99], [3.93, 1.05, 24.89], [3.56, 3.51, 25.58], [1.6, 1.56, 25.86], [2.74, 0.05, 26.58], [4.99, 2.59, 26.68], [1.39, 3.8, 27.71], [4.2, 0.99, 27.46], [4.62, 3.09, 46.31], [4.28, 1.82, 45.56], [2.82, 1.18, 45.38], [0.28, 0.96, 44.66], [1.81, 0.79, 44.18], [2.01, 4.27, 43.72], [2.11, 1.76, 42.92], [2.32, 3.3, 42.46], [3.86, 3.5, 42.02], [1.35, 3.62, 41.22], [4.83, 3.83, 40.76], [4.63, 0.36, 40.31], [4.5, 2.86, 39.52], [4.29, 1.32, 39.06], [2.76, 1.12, 38.61], [0.25, 1.0, 37.81], [1.79, 0.79, 37.36], [1.99, 4.26, 36.91], [2.11, 1.76, 36.11], [2.32, 3.29, 35.66], [3.86, 3.5, 35.21], [1.35, 3.62, 34.41], [4.83, 3.83, 33.96], [4.59, 0.35, 33.52], [4.53, 2.86, 32.71], [4.3, 1.32, 32.26], [2.76, 1.2, 31.78], [0.26, 0.93, 31.03], [1.79, 0.75, 30.57], [2.1, 4.22, 30.21], [2.02, 1.72, 29.27], [2.38, 3.27, 28.92], [3.8, 3.52, 28.24]], "largest_force_eV_per_A": 0.034}, "run_times": ["structure search with the learned potential PET-MAD and D3 (81 atoms): 352 s on 16 vCPUs (Intel Xeon).", "r²SCAN+rVV10 potentials and edges of a bulk crystal in our DFT code, 2 runs (12 atoms): 4 to 9 s each on 16 vCPUs (AMD EPYC, Intel Xeon).", "HSE06 band edges of a bulk crystal in our DFT code, 2 runs (12 atoms): 8 to 13 s each on 16 vCPUs (AMD EPYC).", "r²SCAN+rVV10 relaxation of a slab in our DFT code, 7 runs (33 to 81 atoms): 32 to 183 s each on 16 vCPUs (AMD EPYC, Intel Xeon).", "r²SCAN+rVV10 single point of a slab in our DFT code, 7 runs (33 to 81 atoms): 12 to 36 s each on 16 vCPUs (AMD EPYC)."]}